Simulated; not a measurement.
{"material": "amorphous Ge₃₆Si₉Te₂₈.₆Se₂₆.₄", "family": "chalcogenide glasses", "design": {"Ge": 36, "As": 0, "Sb": 0, "Si": 9, "Ga": 0, "chalcogens": {"Te": 52, "Se": 48}}, "nominal_atomic_percent": {"Ge": 36, "Si": 9, "Te": 28.6, "Se": 26.4}, "method": "One small cell of this glass, which a learned potential quenched from the melt. r²SCAN-D3 in the DFT code relaxed the atoms without spin, in a cell whose volume the potential had set, and HSE06 was run on the result. A gap lies between a cell's highest filled and lowest empty levels at Γ. The gap without tail states leaves about four orbitals per hundred atoms out of each band. The formation energy is from the elements' crystals, with no correction. The quench is many orders of magnitude faster than any real melt's, and the glass has no hydrogen or pores, so a deposited film may be denser or lighter. This composition may crystallise or unmix when it is really melted. In tests r²SCAN-D3 lowered the potential's resting cells by 20 to 75 meV/atom, so the potential's structures are approximate.", "check_against_measurements": "None of these values has been checked against measurements.", "atoms_in_the_cell": {"Ge": 29, "Se": 21, "Si": 8, "Te": 23}, "shows_crystalline_order": false, "formation_energy_ev_per_atom": -0.071, "r2scan_gap_ev": 0.818, "r2scan_gap_without_tail_states_ev": 1.387, "hse06_gap_ev": 1.128, "hse06_gap_without_tail_states_ev": 1.737, "relaxation": {"converged": true, "steps": 23, "energy_change_ev": -2.371, "largest_force_left_ev_per_angstrom": 0.047}, "structure_from_the_learned_potential": {"cubic_cell_side_angstrom": 13.523, "positions_angstrom": {"Ge": [[10.073, 10.59, 2.107], [8.78, 1.775, 12.625], [7.877, 10.909, 3.534], [5.034, 11.267, 8.271], [9.481, 6.547, 2.606], [2.569, 0.647, 9.212], [11.528, 12.137, 5.923], [11.618, 12.507, 11.694], [13.197, 2.815, 12.18], [6.063, 0.345, 4.933], [8.239, 4.856, 7.9], [10.194, 3.463, 9.097], [0.172, 10.576, 2.814], [5.216, 11.854, 1.247], [2.028, 2.47, 5.232], [4.023, 8.962, 3.028], [4.702, 12.131, 12.322], [6.513, 1.769, 9.831], [2.544, 11.142, 11.523], [2.474, 7.071, 6.091], [12.031, 6.355, 10.296], [12.553, 9.128, 12.953], [3.721, 3.319, 11.58], [7.594, 7.43, 7.706], [0.605, 4.506, 8.399], [1.666, 7.946, 9.626], [3.797, 1.059, 4.02], [9.175, 2.97, 1.645], [11.944, 3.837, 3.991]], "Se": [[12.839, 8.767, 10.354], [7.115, 7.568, 11.772], [5.243, 11.461, 5.43], [1.541, 5.11, 1.012], [7.084, 3.444, 6.235], [8.923, 9.141, 8.815], [4.992, 4.765, 13.208], [6.294, 10.952, 10.911], [1.899, 1.851, 13.111], [4.19, 2.751, 2.358], [13.342, 1.177, 10.231], [1.164, 0.912, 6.989], [2.048, 8.495, 1.7], [12.434, 6.065, 7.845], [5.905, 9.561, 1.661], [7.421, 4.512, 2.634], [9.787, 2.073, 3.957], [3.115, 12.534, 2.523], [7.889, 8.426, 5.461], [11.267, 2.291, 7.145], [11.479, 9.656, 6.205]], "Si": [[5.457, 8.782, 10.746], [8.494, 3.894, 4.552], [6.61, 5.32, 11.744], [3.41, 10.955, 4.212], [9.272, 9.784, 6.673], [2.055, 2.962, 1.599], [2.004, 6.466, 2.781], [13.247, 2.267, 8.224]], "Te": [[7.207, 13.299, 2.276], [5.052, 8.129, 8.324], [11.699, 8.596, 2.646], [1.123, 5.353, 10.822], [0.352, 1.801, 3.071], [4.274, 6.482, 3.981], [1.248, 10.525, 5.35], [11.341, 1.029, 13.492], [5.505, 1.162, 12.193], [8.752, 12.188, 6.026], [5.159, 0.612, 7.917], [2.9, 4.557, 7.136], [10.107, 5.734, 5.198], [10.091, 10.433, 12.911], [0.393, 11.568, 13.013], [11.252, 4.752, 1.521], [8.97, 4.491, 12.154], [9.048, 1.072, 9.836], [11.617, 12.502, 3.132], [5.954, 4.409, 9.462], [2.29, 11.403, 8.895], [0.292, 6.276, 4.583], [3.198, 8.553, 11.912]]}}, "structure_relaxed_by_dft": {"cubic_cell_side_angstrom": 13.523, "positions_angstrom": {"Ge": [[10.143, 10.419, 2.051], [8.773, 2.007, 12.696], [7.863, 10.46, 3.389], [5.169, 11.503, 8.17], [9.783, 6.579, 2.726], [2.789, 0.693, 8.965], [11.561, 11.73, 5.741], [11.697, 12.622, 11.625], [13.308, 2.712, 12.311], [6.111, 0.144, 4.878], [8.091, 4.804, 8.121], [10.212, 3.553, 9.233], [0.192, 10.732, 2.661], [5.256, 11.788, 0.919], [2.106, 2.466, 5.239], [3.916, 8.95, 2.798], [4.616, 12.616, 12.055], [6.22, 1.57, 10.266], [2.646, 11.104, 11.509], [2.277, 7.011, 6.32], [11.692, 6.96, 9.968], [12.456, 9.122, 12.607], [4.08, 3.125, 12.02], [7.528, 7.294, 7.802], [0.442, 4.583, 8.605], [1.36, 7.859, 9.446], [3.807, 0.881, 4.173], [9.163, 3.093, 1.753], [11.872, 3.586, 4.368]], "Se": [[12.813, 9.247, 9.919], [7.141, 7.676, 11.574], [5.296, 11.27, 5.29], [1.721, 4.941, 1.027], [6.753, 4.024, 6.212], [9.115, 8.867, 8.683], [4.803, 5.283, 13.183], [6.118, 10.996, 10.845], [2.212, 1.767, 13.233], [4.216, 2.828, 2.726], [0.043, 1.173, 10.33], [1.069, 0.955, 7.053], [1.906, 8.321, 1.653], [12.587, 6.296, 7.703], [5.615, 9.376, 1.194], [7.493, 4.764, 2.639], [9.419, 2.132, 4.168], [3.232, 12.452, 2.347], [7.639, 8.091, 5.517], [11.248, 2.209, 7.324], [11.417, 9.22, 5.771]], "Si": [[5.355, 8.794, 10.678], [8.368, 4.105, 4.629], [6.604, 5.441, 11.843], [3.413, 10.923, 4.07], [9.293, 9.405, 6.458], [2.163, 2.816, 1.768], [1.992, 6.331, 2.793], [13.222, 2.293, 8.371]], "Te": [[7.37, 12.8, 2.106], [5.043, 8.153, 8.264], [11.995, 8.549, 2.247], [0.562, 5.688, 10.981], [0.453, 1.64, 3.149], [4.256, 6.605, 3.987], [1.279, 10.711, 5.3], [11.636, 1.026, 13.516], [6.092, 1.721, 13.253], [8.763, 11.785, 5.814], [5.204, 0.766, 7.566], [2.834, 4.696, 7.64], [10.192, 5.692, 5.319], [10.113, 10.643, 12.87], [0.417, 11.456, 12.907], [11.465, 4.611, 1.816], [8.956, 4.756, 12.425], [8.885, 1.297, 9.881], [11.559, 12.412, 3.069], [5.93, 4.312, 9.632], [2.421, 11.442, 8.834], [0.344, 6.052, 4.592], [3.066, 8.482, 11.736]]}}, "run_times": ["a learned potential's quench at 0.5 K/ps in LAMMPS, 4 melts to a run, 4 runs (399 to 401 atoms): 5,424 to 5,982 s each on 4 vCPUs (AMD EPYC).", "a learned potential's quench of 6 small cells in LAMMPS (80 atoms): 209 s on 4 vCPUs (AMD EPYC).", "r²SCAN-D3 relaxation, 6 runs (78 to 81 atoms): 91 to 453 s each on 16 vCPUs (AMD EPYC, Intel Xeon).", "r²SCAN-D3 single point, 6 runs (78 to 81 atoms): 9 to 19 s each on 16 vCPUs (AMD EPYC, Intel Xeon).", "HSE06 single point, 6 runs (78 to 81 atoms): 24 to 54 s each on 16 vCPUs (AMD EPYC, Intel Xeon)."]}